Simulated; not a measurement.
{"property": "migration barrier, by several methods", "host": "GaAs", "host_structure": "zinc-blende", "defect": "interstitial Au", "charge": 1, "unpaired_electrons": 0, "definition": "The highest point of the lowest path that was found on which the guest can travel without end in at least one direction, counted from the defect's lowest form (a form is a relaxed local minimum), at a fixed charge and spin. As for diffusion in equilibrium, the path needn't pass through that form, though a guest that starts there has to get out of it first. The guest may take a host atom's site while that atom stays beside it (within 3.3 Å for the lowest form, unless the path has a lower one, and about 4.7 Å on the way, or 0.3 Å more in the larger cell). It leaves out the energy to form the defect, and any trapping at others. That path is r²SCAN's, for travel in all three dimensions. A rough first look in r²SCAN tried the charges +1, 0 and −1. This one was taken as the lowest of those over part of the gap. It needn't be the stable one at a given Fermi level.", "in_every_method": "The structures are r²SCAN's, in fixed supercells on the host's r²SCAN lattice, and the other methods' values are at those. A method shares the doubts of those that it builds on. There is no zero-point, thermal or spin–orbit term, and the two functionals have no added dispersion term. The values are for supercells with no spin polarisation, and a state with opposite moments on two parts of the defect can be lower. A charged cell has a uniform background, and no correction, which would nearly cancel in a barrier.", "check_against_measurements": "The measured barriers were of guests and vacancies, mostly in silicon, all under 2.1 eV, and none of a halogen. RPA+ and CCSD(T) came no nearer than r²SCAN. The search can miss a lower form or path, which no later method would mend, and a measured barrier can include trapping or be along a harder direction.", "methods": [{"method": "r²SCAN", "program": "dft", "how": "Plane-wave PAW DFT, on the host's r²SCAN lattice, with the supercell fixed and all atoms free. Forms were relaxed from many starts and joined by climbing-image elastic bands, in r²SCAN at 420 eV, in 64 sites with 2×2×2 k-points. The search then went on from its low forms and hops in 216 sites with one mean-value k-point. In all it took 58 relaxations and 32 bands in r²SCAN. r²SCAN's barrier is from single points on the deciding structures, at 520 eV with 2×2×2 k-points. Those runs were made earlier, and aren't among the times below.", "known_error": "It missed 20 measured barriers in covalent semiconductors by 0.11 eV on average (at worst 0.75 too low).", "barrier_eV": 0.28}, {"method": "HSE06", "program": "dft", "how": "r²SCAN's value, plus the change from r²SCAN to HSE06 in self-consistent single points, in 64 sites at 520 eV with 2×2×2 k-points.", "known_error": "It missed 20 measured barriers in covalent semiconductors by 0.14 eV on average (at worst 0.76 too low).", "barrier_eV": 0.21}, {"method": "RPA+ on r²SCAN's orbitals", "program": "dft", "how": "r²SCAN's value, plus the change from r²SCAN to exact exchange with random-phase correlation and a local short-range correction, evaluated once on r²SCAN's orbitals. That is for the whole cell of 64 sites at 500 eV, without the cores' correlation, at the one k-point (½, ½, 0).", "known_error": "It missed 19 measured barriers in covalent semiconductors by 0.11 eV on average (at worst 0.78 too low). Another k-point moved its change by up to 0.24 eV in a test with a small gap, and by 0.03 or less in four others.", "barrier_eV": 0.22, "each_run_with_its_scf": ["32.0 minutes on 32 vCPUs, with 26 GiB", "33.9 minutes on 32 vCPUs, with 26 GiB"]}, {"method": "RPA+ on HSE06's orbitals", "program": "dft", "how": "HSE06's value, plus the change from HSE06 to exact exchange with random-phase correlation and a local short-range correction, evaluated once on HSE06's orbitals. That is for the whole cell of 64 sites at 500 eV, without the cores' correlation, at the one k-point (½, ½, 0).", "known_error": "It missed 20 measured barriers in covalent semiconductors by 0.11 eV on average (at worst 0.77 too low). Other k-points moved its change by up to 0.05 eV in five hops in Si and Ge.", "barrier_eV": 0.22, "each_run_with_its_scf": ["46.7 minutes on 32 vCPUs, with 33 GiB", "43.4 minutes on 32 vCPUs, with 33 GiB"]}, {"method": "CCSD(T) embedded in RPA+", "program": "dft", "how": "The value in RPA+ on HSE06's orbitals, plus the change when coupled cluster with singles, doubles and perturbative triples replaces it for a region around the defect, in the same cell and at the same k-point. It keeps about 8 to 11 virtual natural orbitals for each occupied one, with an MP2 correction for more. The rest of the crystal stays in RPA+.", "known_error": "It missed 20 measured barriers in covalent semiconductors by 0.11 eV on average (at worst 0.73 too low). A larger region or more virtual orbitals moved it by up to 0.03 eV in five simple closed-shell hops.", "why_null": "It wasn't run, since a region of whole shells, with all the nearest neighbours of the atoms that change, would have over about 48 occupied orbitals, the limit that was set for these machines' memory.", "barrier_eV": null}], "structures": {"about": "r²SCAN's places in the smaller cell, in Å, of the atoms near the change, at the minimum and then at the saddle, where like atoms are paired by nearness. The saddle needn't lie beside the minimum, so the arrows needn't show a single hop, and an atom's periodic image may be nearer to the guest than the place that is shown.", "unit_cell_ang": [[5.667, 0.0, 0.0], [0.0, 5.667, 0.0], [0.0, 0.0, 5.667]], "supercell_ang": [[0.0, -11.334, 0.0], [-11.334, 0.0, 0.0], [0.0, 0.0, -11.334]], "atoms": ["Au 0.00 0.00 0.00 → -0.61 -0.70 -0.71", "Ga 0.77 -2.29 0.78 → 0.80 -2.22 0.81", "Ga 0.78 0.78 -2.29 → 0.80 0.82 -2.23", "As 2.30 -0.76 -0.77 → 2.19 -0.70 -0.71", "Ga -2.29 0.78 0.78 → -2.20 0.78 0.77", "As -0.78 -0.76 2.30 → -0.71 -0.71 2.19", "As -0.77 2.31 -0.77 → -0.71 2.20 -0.72", "Ga -2.10 -2.09 -2.09 → -2.20 -2.18 -2.19", "As -0.70 -0.69 -3.57 → -0.71 -0.69 -3.61", "As -0.70 -3.56 -0.70 → -0.71 -3.60 -0.70", "As -3.57 -0.69 -0.70 → -3.60 -0.70 -0.71"]}, "run_times": ["r²SCAN single point, in the DFT code, 2 runs (65 atoms): 37 s each on 16 vCPUs (AMD EPYC).", "HSE06 single point, in the DFT code, 2 runs (65 atoms): 210 to 233 s each on 16 vCPUs (AMD EPYC).", "RPA+ single point on r²SCAN's orbitals, in the DFT code, 2 runs (65 atoms): 1,924 to 2,036 s each on 32 vCPUs (AMD EPYC).", "RPA+ single point on HSE06's orbitals, in the DFT code, 2 runs (65 atoms): 2,608 to 2,804 s each on 32 vCPUs (AMD EPYC)."]}